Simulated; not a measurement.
{"series": "Adsorption of the hydrides of group 15 on Si₀.₅Ge₀.₅(100)-(2×1), with one Cl on each dimer atom", "what_changes": "the element", "about": "These values are gathered from the members' own records, and the series may have further members that aren't given here. A pair of members is compared in the methods that have both. The methods disagree on it if two put it in opposite orders, each by more than any stated margin, and it's otherwise too close to tell if one is within that margin. Signs are counted likewise. A percentage is null where the mean size is within the margin. Agreement between methods doesn't show that they're right.", "quantities": [{"quantity": "adsorption energy, in eV", "methods_and_checks": ["Plane-wave PAW DFT, with one adsorbate in a periodic slab's cell. A learned potential proposed the poses, r²SCAN+rVV10 relaxed the best, and the other functionals took its lowest structure, which they relaxed again on metals and left as it was elsewhere, so another form may be lower in them. Each value is for the lowest structure found in which the adsorbate stays whole, counted from the clean slab and the free adsorbate, and is negative for binding. A member that reacted in every start, or in effect in its lowest structure, is missing. Reactions weren't searched for and no barrier was calculated, so a member with no remark on a lower product may be only metastable too. Members can also differ in their cell, as each one's coverage shows, and unlike surfaces in their slab's thickness and in how fully they're ended."], "members": [{"member": "NH3", "note": "0.8 per nm²; N bonded to the surface's Si at 2.08 Å, hydrogen-bonded, reaching below the outermost atoms; its class is unchecked against measurements", "r²SCAN+rVV10": -0.53, "rev-vdW-DF2": -0.48, "RPBE-D3": -0.37, "HSE06-D3": -0.51, "ωB97M-V": -0.52}, {"member": "PH3", "note": "0.8 per nm²; no bond to the surface; its class is unchecked against measurements", "r²SCAN+rVV10": -0.15, "rev-vdW-DF2": -0.14, "RPBE-D3": -0.15, "HSE06-D3": -0.19, "ωB97M-V": -0.17}, {"member": "AsH3", "note": "0.8 per nm²; no bond to the surface; its class is unchecked against measurements", "r²SCAN+rVV10": -0.16, "rev-vdW-DF2": -0.14, "RPBE-D3": -0.16, "HSE06-D3": -0.2, "ωB97M-V": -0.17}], "agreement": {"margin": 0.05, "all methods": {"on_each_member's_sign": {"agree": 3, "disagree": 0}, "on_each_pair's_order": {"agree": 2, "disagree": 0, "too_close_to_tell": 1}}, "rev-vdW-DF2 against r²SCAN+rVV10": {"on_each_member's_sign": {"agree": 3, "disagree": 0}, "on_each_pair's_order": {"agree": 2, "disagree": 0, "too_close_to_tell": 1}, "mean_difference": 0.0267, "mean_absolute_difference_as_percent_of_the_mean_size": 9.5, "mean_absolute_difference_in_changes_between_members_as_percent_of_their_mean_size": 10.5}, "RPBE-D3 against r²SCAN+rVV10": {"on_each_member's_sign": {"agree": 3, "disagree": 0}, "on_each_pair's_order": {"agree": 2, "disagree": 0, "too_close_to_tell": 1}, "mean_difference": 0.0533, "mean_absolute_difference_as_percent_of_the_mean_size": 19.0, "mean_absolute_difference_in_changes_between_members_as_percent_of_their_mean_size": 42.1}, "HSE06-D3 against r²SCAN+rVV10": {"on_each_member's_sign": {"agree": 3, "disagree": 0}, "on_each_pair's_order": {"agree": 2, "disagree": 0, "too_close_to_tell": 1}, "mean_difference": -0.02, "mean_absolute_difference_as_percent_of_the_mean_size": 11.9, "mean_absolute_difference_in_changes_between_members_as_percent_of_their_mean_size": 15.8}, "ωB97M-V against r²SCAN+rVV10": {"on_each_member's_sign": {"agree": 3, "disagree": 0}, "on_each_pair's_order": {"agree": 2, "disagree": 0, "too_close_to_tell": 1}, "mean_difference": -0.00667, "mean_absolute_difference_as_percent_of_the_mean_size": 4.8, "mean_absolute_difference_in_changes_between_members_as_percent_of_their_mean_size": 7.9}}}]}